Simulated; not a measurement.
{"material": "P-4m2 CdZnTe₂(100) [zincblende (110)] on C2/c SrAl₄O₇(001)", "family": "junctions of semiconductors and insulators", "design": {"substrate": "SrAl4O7", "film": "CdZnTe2", "fit": 1}, "method": "One abrupt interface between two stoichiometric slabs in vacuum, at 0 K, with the film strained to the substrate. Indices are on the axes of each space group's standard setting. Each crystal was relaxed beforehand in r²SCAN+rVV10 in VASP. The learned potential PET-MAD ranked its faces and endings, and with D3 chose the arrangement, and but for magnetic metals and some other magnets set the film's thinning and inner displacements and each slab's far face, which DFT holds as they are. r²SCAN+rVV10 in our DFT code (PAW, 480 eV, dipole correction) relaxed up to 6 Å on each side of the interface, and the same atoms of each slab alone, for up to three pairs of endings. The values are those of the pair with the highest work of separation less the cost of its two cuts, which is the potential's less what the bare slabs gain in DFT. Band edges are those of the unstrained bulk crystals in HSE06, plus any spin–orbit shift from r²SCAN in VASP, lined up by the atoms' potentials in each slab's middle, and followed to the interface along any field there.", "check_against_measurements": {"summary": "The valence offsets were compared with published measurements on 103 pairs, whatever face was measured, and the conduction offsets on 40, many of them derived from measured gaps. They were 0.91 and 0.93 eV off (root mean square). Half of the valence offsets were within 0.38 eV, but 19 missed by over 1 eV, and the worst by 3.9 eV. Sorted afterwards, those with a face that is said to be made neutral by a partly filled plane, or with a warning of a field, did no better than predicting no change, and those with a gap of over 6 eV were about 1.2 eV off. The work and the dipole are unchecked. About a fifth of the library was added after this comparison: most of its magnets, ordered alloys and semimetals, every crystal of over 24 atoms, and those with Pr, Nd or a noble gas.", "properties": {"valence offset": {"bar": "missed, with a mean error in a change of 0.92 eV, against a bar of 0.35 and 1.76 for predicting no change", "least_change_taken_as_resolved": "0.95 eV"}, "conduction offset": {"bar": "missed, with a mean error in a change of 0.70 eV, against a bar of 0.35 and 1.42 for predicting no change", "least_change_taken_as_resolved": "0.95 eV"}}}, "warnings": ["Under this face, CdZnTe₂'s ordered cell has planes with unlike shares of Cd and Zn, where a random alloy's are alike. So its bare levels and the values belong to this ordering and ending, and needn't be the alloy's.", "CdZnTe₂ is a small ordered cell, which stands for a crystal whose mixed atoms are usually disordered. Its gap and band edges may differ from a random one's by a few tenths of an eV.", "Nothing tests how far the two crystals would react in time, or whether this interface could be grown. Other faces, endings or oxygen contents can give very different values."], "caution": "Some of these results are doubtful; see the notes after them.", "substrate": {"formula": "SrAl4O7", "space_group": "C2/c", "lattice_lengths_A": [13.008, 9.011, 5.534], "face": "(001)", "cells_in_the_ending": 1, "outer_planes_before_relaxing": "O₂, AlO at 0.7 Å, SrAl₂O at 1.1 Å, AlO at 1.4 Å", "on_the_relaxed_bare_face": "each element's outermost atom lies at a depth of 0.0 Å for O, 0.6 Å for Sr and 0.7 Å for Al", "hse06_gap_eV": 5.59, "r2scan_rvv10_gap_without_spin_orbit_coupling_eV": 4.42, "spin_orbit_coupling_included": true, "bare_ionisation_energy_eV": 7.28, "bare_electron_affinity_eV": 1.69}, "film": {"formula": "CdZnTe2", "space_group": "P-4m2", "lattice_lengths_A": [4.431, 4.431, 6.381], "face": "(100)", "cells_in_the_ending": 1, "outer_planes_before_relaxing": "ZnTe, CdTe at 2.2 Å", "on_the_relaxed_bare_face": "each element's outermost atom lies at a depth of 0.0 Å for Te, 0.8 Å for Zn and 2.3 Å for Cd", "note": "The lattice lengths are the unstrained crystal's, and the bare levels the strained film's.", "hse06_gap_eV": 1.53, "r2scan_rvv10_gap_without_spin_orbit_coupling_eV": 1.36, "spin_orbit_coupling_included": true, "bare_ionisation_energy_eV": 5.44, "bare_electron_affinity_eV": 3.91}, "fit": "2 cells of CdZnTe₂(100) on 1 of SrAl₄O₇(001), with [01-1] along [1-10], in 58.6 Å² and 124 atoms; the film is strained by +1.9% and +1.7% in the plane and −1.3% along its normal", "values": {"valence_offset_eV": 2.6, "conduction_offset_eV": -1.46, "work_of_separation_J_per_m2": 0.86, "shortest_distance_across_A": 1.91, "interface_dipole_eV": 0.76, "alignment": "straddling (type I), with the lower conduction edge in CdZnTe₂ and the higher valence edge in CdZnTe₂"}, "standard_errors": {}, "definitions": {"valence_offset_eV": "The film's valence edge less the substrate's.", "conduction_offset_eV": "The film's conduction edge less the substrate's.", "work_of_separation_J_per_m2": "The energy to part the interface into two relaxed slabs, with the film still strained.", "shortest_distance_across_A": "The shortest distance between an atom of the substrate and one of the film.", "interface_dipole_eV": "How far joining raises the film's levels against the substrate's, from where a common vacuum level puts them."}, "search": ["the learned potential PET-MAD, with D3's dispersion, relaxed 32 placings of 2 pairs of endings, and has a work of separation of 0.93 J/m² for this one", "SrAl₄O₇ ends, before relaxing and in one cell of its face, in O₂, AlO at 0.7 Å, SrAl₂O at 1.1 Å, AlO at 1.4 Å", "CdZnTe₂ ends, before relaxing and in one cell of its face, in ZnTe, CdTe at 2.2 Å", "CdZnTe₂'s indices are on its ordered cell's axes, and its (100) is the (110) face of its parent zincblende"], "other_endings": ["in the same DFT with CdZnTe₂ ending in CdTe, ZnTe at 2.2 Å, which ranks 0.04 J/m² behind: valence offset +2.45 eV, conduction offset −1.61 eV, dipole +0.50 eV and work of separation 0.82 J/m², with a bare ionisation energy of 5.33 eV for CdZnTe₂ and Cd–O nearest across (its joined cell's furthest atom, of Cd, moved 0.67 Å; less sure, for states deep in a bare slab's gap)"], "bonding": "shortest distance across 1.91 Å (Zn–O, the film's atom first); contacts within 1.17 times their covalent radii and 0.7 Å of both atoms' shortest: Zn–O 5.1 per nm² at 1.91–2.11 Å, Te–Al 3.4 per nm² at 2.61–2.62 Å", "structure": {"cell_A": [[7.912, 0.0, 0.0], [2.78, 7.408, 0.0], [0.0, 0.0, 53.76]], "symbols": "O O O Al Al Sr O Al Al O O O O O O Al Al Sr O Al Al O O O O O O Al Al Sr O Al Al O O O O O O Al Al Sr O Al Al O O O O O O Al Al Sr O Al Al O O O O O O Al Al Sr O Al Al O O O O O O Al Al Sr O Al Al O O O Cd Te Zn Te Cd Te Zn Te Cd Te Zn Te Cd Te Zn Te Cd Te Zn Te Cd Te Zn Te Cd Te Zn Te Cd Te Zn Te Cd Te Zn Te Cd Te Zn Te", "substrate_atoms": 84, "positions_from_the_learned_potential_A": [[5.51, 3.32, 7.43], [0.53, 1.31, 7.59], [4.46, 6.04, 7.94], [1.6, 2.3, 8.38], [8.68, 5.45, 8.84], [5.15, 1.32, 8.2], [9.41, 6.73, 8.02], [3.2, 7.11, 8.23], [5.34, 4.66, 8.44], [1.52, 3.93, 8.79], [6.95, 5.38, 9.08], [2.77, 1.57, 9.43], [4.82, 4.06, 10.08], [3.34, 7.3, 10.12], [6.14, 1.51, 10.53], [2.12, 0.54, 10.71], [7.03, 5.62, 10.84], [2.61, 3.8, 11.03], [8.83, 5.98, 10.68], [6.98, 0.09, 11.03], [5.64, 3.02, 11.19], [6.07, 6.9, 11.43], [6.92, 4.13, 11.8], [1.73, 1.63, 12.05], [4.56, 2.73, 12.55], [7.34, 0.22, 12.82], [2.95, 4.88, 13.2], [0.64, 1.4, 13.39], [7.2, 4.34, 13.55], [3.81, 0.55, 13.63], [8.05, 5.86, 13.63], [9.77, 6.11, 13.71], [4.13, 3.82, 13.87], [7.98, 2.88, 14.06], [5.67, 4.54, 14.45], [1.51, 0.62, 14.71], [3.53, 2.87, 15.21], [10.07, 6.36, 15.47], [4.98, 0.61, 15.86], [3.69, 7.08, 16.05], [5.96, 4.78, 16.21], [1.23, 2.94, 16.29], [7.68, 5.04, 16.29], [8.53, 6.56, 16.37], [4.39, 2.09, 16.53], [4.87, 6.02, 16.72], [5.61, 3.27, 17.11], [0.48, 0.76, 17.37], [3.3, 1.86, 17.87], [8.86, 6.75, 18.13], [1.69, 4.01, 18.52], [7.3, 0.53, 18.71], [5.94, 3.46, 18.87], [5.33, 7.09, 18.95], [6.79, 4.98, 18.95], [8.51, 5.24, 19.03], [2.87, 2.94, 19.19], [6.72, 2.01, 19.38], [4.41, 3.67, 19.77], [3.03, 7.16, 20.02], [2.29, 2.01, 20.54], [8.8, 5.49, 20.79], [6.46, 7.12, 21.23], [2.4, 6.25, 21.37], [4.69, 3.91, 21.53], [7.87, 2.08, 21.61], [6.4, 4.19, 21.64], [7.28, 5.69, 21.72], [3.16, 1.24, 21.85], [3.6, 5.16, 21.99], [4.39, 2.39, 22.45], [9.82, 7.38, 22.62], [2.06, 1.05, 23.2], [7.65, 5.83, 23.48], [8.2, 2.99, 23.97], [8.91, 7.02, 24.08], [4.6, 2.59, 24.25], [4.28, 6.18, 24.1], [5.54, 4.03, 24.37], [7.23, 4.34, 24.41], [1.7, 2.17, 24.5], [5.19, 0.99, 24.81], [3.05, 3.21, 24.9], [10.04, 6.18, 25.09], [5.54, 3.57, 45.63], [5.65, 0.91, 46.33], [4.55, 0.15, 44.08], [7.4, 4.87, 44.04], [5.91, 3.84, 41.85], [5.78, 1.0, 41.85], [4.53, 0.14, 39.67], [7.39, 4.86, 39.67], [5.91, 3.84, 37.48], [5.78, 1.0, 37.48], [4.53, 0.14, 35.29], [7.39, 4.86, 35.29], [5.91, 3.84, 33.11], [5.78, 1.0, 33.11], [4.52, 0.16, 30.93], [7.43, 4.9, 30.98], [5.95, 3.88, 28.81], [5.79, 1.09, 28.78], [4.5, 0.31, 26.6], [7.62, 5.04, 26.88], [2.97, 7.28, 45.63], [3.08, 4.61, 46.33], [1.99, 3.86, 44.08], [2.05, 1.16, 44.04], [0.57, 0.14, 41.85], [3.21, 4.71, 41.85], [1.96, 3.84, 39.67], [2.04, 1.16, 39.67], [0.57, 0.14, 37.48], [3.21, 4.71, 37.48], [1.96, 3.84, 35.29], [2.04, 1.16, 35.29], [0.57, 0.14, 33.11], [3.21, 4.71, 33.11], [1.96, 3.81, 30.9], [2.04, 1.14, 30.94], [3.22, 7.4, 28.92], [3.26, 4.62, 28.69], [2.28, 4.65, 26.22], [1.94, 0.79, 26.71]], "relaxed_positions_A": [[5.51, 3.32, 7.43], [0.53, 1.31, 7.59], [4.46, 6.04, 7.94], [1.6, 2.3, 8.38], [8.68, 5.45, 8.84], [5.15, 1.32, 8.2], [9.41, 6.73, 8.02], [3.2, 7.11, 8.23], [5.34, 4.66, 8.44], [1.52, 3.93, 8.79], [6.95, 5.38, 9.08], [2.77, 1.57, 9.43], [4.82, 4.06, 10.08], [3.34, 7.3, 10.12], [6.14, 1.51, 10.53], [2.12, 0.54, 10.71], [7.03, 5.62, 10.84], [2.61, 3.8, 11.03], [8.83, 5.98, 10.68], [6.98, 0.09, 11.03], [5.64, 3.02, 11.19], [6.07, 6.9, 11.43], [6.92, 4.13, 11.8], [1.73, 1.63, 12.05], [4.56, 2.73, 12.55], [7.34, 0.22, 12.82], [2.95, 4.88, 13.2], [0.64, 1.4, 13.39], [7.2, 4.34, 13.55], [3.81, 0.55, 13.63], [8.05, 5.86, 13.63], [9.77, 6.11, 13.71], [4.13, 3.82, 13.87], [7.98, 2.88, 14.06], [5.67, 4.54, 14.45], [1.51, 0.62, 14.71], [3.53, 2.87, 15.21], [10.07, 6.36, 15.47], [4.98, 0.61, 15.86], [3.69, 7.08, 16.05], [5.96, 4.78, 16.21], [1.23, 2.94, 16.29], [7.68, 5.04, 16.29], [8.53, 6.56, 16.37], [4.39, 2.09, 16.53], [4.87, 6.02, 16.72], [5.61, 3.27, 17.11], [0.48, 0.76, 17.37], [3.3, 1.86, 17.87], [8.86, 6.75, 18.13], [1.69, 4.01, 18.52], [7.3, 0.53, 18.71], [5.94, 3.46, 18.87], [5.33, 7.09, 18.95], [6.79, 4.98, 18.95], [8.51, 5.24, 19.03], [2.87, 2.94, 19.19], [6.72, 2.01, 19.38], [4.41, 3.67, 19.77], [3.03, 7.16, 20.02], [2.29, 2.0, 20.53], [8.8, 5.48, 20.79], [6.47, 7.12, 21.22], [2.4, 6.24, 21.37], [4.69, 3.91, 21.53], [7.87, 2.08, 21.61], [6.41, 4.19, 21.65], [7.28, 5.69, 21.72], [3.16, 1.23, 21.85], [3.61, 5.17, 22.0], [4.39, 2.39, 22.44], [9.81, 7.38, 22.62], [2.06, 1.05, 23.19], [7.64, 5.83, 23.48], [8.19, 2.99, 23.95], [8.9, 7.02, 24.09], [4.59, 2.59, 24.25], [4.29, 6.18, 24.13], [5.53, 4.03, 24.36], [7.22, 4.34, 24.39], [1.69, 2.18, 24.49], [5.19, 0.99, 24.81], [3.05, 3.22, 24.88], [10.04, 6.17, 25.09], [5.54, 3.57, 45.63], [5.66, 0.9, 46.34], [4.56, 0.14, 44.09], [7.41, 4.86, 44.04], [5.92, 3.83, 41.86], [5.78, 1.0, 41.86], [4.54, 0.13, 39.67], [7.4, 4.85, 39.67], [5.92, 3.83, 37.49], [5.78, 1.0, 37.49], [4.54, 0.13, 35.3], [7.4, 4.85, 35.3], [5.92, 3.83, 33.11], [5.78, 1.0, 33.11], [4.53, 0.16, 30.93], [7.43, 4.89, 30.98], [5.95, 3.88, 28.83], [5.79, 1.08, 28.78], [4.49, 0.31, 26.6], [7.6, 5.04, 26.88], [2.98, 7.27, 45.63], [3.09, 4.6, 46.34], [1.99, 3.85, 44.09], [2.06, 1.16, 44.04], [0.57, 0.13, 41.86], [3.22, 4.7, 41.86], [1.97, 3.84, 39.67], [2.05, 1.15, 39.67], [0.57, 0.13, 37.49], [3.22, 4.7, 37.49], [1.97, 3.84, 35.3], [2.05, 1.15, 35.3], [0.57, 0.13, 33.11], [3.22, 4.7, 33.11], [1.97, 3.81, 30.91], [2.04, 1.14, 30.94], [3.22, 7.39, 28.93], [3.26, 4.61, 28.69], [2.26, 4.64, 26.22], [1.94, 0.85, 26.73]], "largest_force_eV_per_A": 0.043}, "notes_on_the_results": {"warnings": ["Alone, the slab of SrAl₄O₇ has states deep in its gap, as a face that isn't fully reconstructed does. Its bare levels, the dipole and the work may therefore be far from a real surface's, and so may the line-up where the crystals hardly bond."]}, "run_times": ["structure search with the learned potential PET-MAD and D3 (124 atoms): 407 s on 16 vCPUs (AMD EPYC).", "r²SCAN+rVV10 potentials and edges of a bulk crystal in our DFT code, 2 runs (4 to 24 atoms): 5 to 6 s each on 16 vCPUs (AMD EPYC).", "HSE06 band edges of a bulk crystal in our DFT code, 2 runs (4 to 24 atoms): 8 to 15 s each on 16 vCPUs (AMD EPYC).", "r²SCAN+rVV10 relaxation of a slab in our DFT code, 5 runs (40 to 124 atoms): 20 to 152 s each on 16 vCPUs (AMD EPYC, Intel Xeon).", "r²SCAN+rVV10 single point of a slab in our DFT code, 5 runs (40 to 124 atoms): 44 to 245 s each on 16 vCPUs (AMD EPYC, Intel Xeon)."]}